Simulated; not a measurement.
{"property": "how strain changes a point defect's energies", "host": "β-Ga2O3", "formula": "Ga2O3", "defect": "Ca on a site of Ga paired with a vacancy of O", "symbol": "Ca_Ga–v_O", "method": "Plane-wave PAW DFT, in a supercell of 170 sites with one k-point away from Γ, Gaussian smearing of 0.01 eV and no symmetry, at 0 K and without vibrations, dispersion or spin–orbit coupling. Each charge starts from its own lowest site, structure and spin, which a search of many sites, rebonded shapes and random moves had found in r²SCAN and HSE06, without strain and with an older build. HSE06 relaxed the atoms to 0.005 eV/Å without strain, and to 0.01 at each strain of the series. DD-r²SCAN and r²SCAN each moved the atoms again, without strain. Each method has its own lattice and elastic constants, and its cutoff's middle is 510 eV in HSE06, 570 eV in DD-r²SCAN and 570 eV in r²SCAN. DD-r²SCAN is a dielectric-dependent global hybrid on r²SCAN, whose 26.5% of exact exchange is the inverse of r²SCAN's optical permittivity. G₀W₀ gives only the slope of the host's gap, on r²SCAN's orbitals and lattice and among 4×2×2 k-points, and warned that its gap or screening isn't converged. Each relaxed cell was searched for lower electronic states, with an open shell's net spin held. A strained one starts from the unstrained structure and magnetic order, so another form may come lower under strain. Dipoles come from the stress less the perfect supercell's, averaged over the defect's own symmetry. Charged formation energies have Kumagai and Oba's correction, with r²SCAN's static permittivity and its slope in the strain. Their dipoles take the band edge's own slope, in place of the program's estimated offset.", "known_error": "Against measurements, and as a share of their mean size, HSE06 missed the volumes of 12 dopants in Si, Ge, GaAs and diamond by 20% on average, the pressure shifts of 16 levels in Si, Ge, GaAs and InP by 19%, and the traceless dipoles of 6 defects in Si and diamond by 26%, with every clear sign right. Most of those levels' shifts are largely the band's own. No other host was checked, and so no oxide or nitride.", "definitions": "Strain and stress are positive in tension. The conventional cell's a lies along x and its b in the plane of x and y, and tensors are listed as xx, yy, zz, yz, xz and xy. The elastic dipole is minus the formation energy's slope in the strain, with the atoms' chemical potentials fixed. The relaxation volume is that energy's slope in the pressure, where 1 Å³ is 6.24 meV/GPa. It's the crystal's change of volume at a fixed number of sites. An atom's listed neighbours are only its nearest, and may leave out bonds that are over about a tenth longer. So these volumes and the series leave out the new site that a vacancy's atom may take elsewhere, which its formation volume and enthalpy would include. A charged defect's values depend on where its electrons go, and have the Fermi level tied to the valence band's top unless they name the conduction band. Where a strain splits either edge, dipoles and slopes take its mean, while the series takes the highest valence state and the lowest conduction one. Under biaxial strain the crystal is a film on the named plane with a free face, and under uniaxial stress a bar along the named direction with free sides, both by linear elasticity. The values hold only for the printed form and its copies under the host's symmetry. Any form on an unlike site or along an unlike bond wasn't strained, though it can lie close in energy and have slopes of the other sign.", "notes": ["By the search it can also take the charge +3, at which it wasn't strained.", "All the methods share a supercell and k-point that needn't have the host's symmetry. Where an unpaired electron has nearly equal orbitals to choose from, that can pick one or turn the dipole."], "host_crystal": {"space_group": "C2/m", "a_b_c_Å": {"HSE06": [12.279, 3.042, 5.808], "DD-r²SCAN": [12.163, 3.017, 5.77], "r²SCAN": [12.256, 3.04, 5.809]}, "β_in_HSE06_degrees": 103.8, "volume_per_atom_Å3": {"HSE06": 10.53, "DD-r²SCAN": 10.28, "r²SCAN": 10.51}, "bulk_modulus_GPa": {"HSE06": 181, "DD-r²SCAN": 197, "r²SCAN": 181}, "elastic_constants_in_HSE06_GPa": {"C11": 246, "C12": 127, "C13": 135, "C15": -19, "C22": 357, "C23": 81, "C25": 14, "C33": 358, "C35": 8, "C44": 52, "C46": 18, "C55": 76, "C66": 99}, "band_gap_eV": {"HSE06": 4.19, "DD-r²SCAN": 5.74, "r²SCAN": 3.02}, "gap_under_pressure_meV_per_GPa": {"HSE06": 46.3, "DD-r²SCAN": 44.7, "r²SCAN": 45.0, "G₀W₀": 53.8}, "dipole_to_add_per_unit_charge_for_the_conduction_band_in_HSE06_eV": [8.4, 7.8, 9.0, 0.0, -0.6, 0.0]}, "states": [{"charge": 2, "net_spin_μB": 1, "structure_in_HSE06": {"point_group_within_0.04_Å": "1", "in_words": "One Ca has 2 O at 2.10 to 2.17 Å, 1 O at 2.34 Å, 1 O at 2.59 Å and 2 Ga at 3.00 to 3.04 Å, and lies 0.66 Å from a site of Ga, which in the perfect crystal has 4 neighbours at a mean 1.84 Å. A site of O, which in the perfect crystal has 3 neighbours at a mean 1.91 Å, is empty, with 1 Ca at 1.38 Å and 2 Ga at 2.28 to 2.31 Å from its middle. The host's other largest moves are Ga by 0.38 Å and Ga by 0.35 Å. The largest moments, in μB, are 0.79 on O.", "nearest_atoms_Å": ["Ca -0.03 -0.04 0.69", "O -0.97 0.06 2.57", "O 1.48 -1.47 1.31", "Ga 0.45 1.76 -2.13", "Ga 0.48 -1.71 -2.14", "O 1.45 1.62 1.41", "O -2.23 -1.39 0.54", "Ga -2.80 0.06 1.84", "Ga 0.55 -3.00 1.08"]}, "Bader_charges_and_volumes_in_HSE06": "Ca +1.60 e and 13.0 Å³; the perfect host's Ga +2.01 e and 7.7 Å³; the perfect host's O -1.34 e and 12.4 Å³", "elastic_dipole_eV": {"HSE06": [2.4, 10.8, 7.4, 0.2, -0.3, -0.4], "DD-r²SCAN": [2.5, 10.9, 7.9, 0.2, 0.0, -0.3], "r²SCAN": [1.6, 9.9, 6.2, 0.4, -0.1, -0.3]}, "relaxation_volume_Å3": {"HSE06": 5.5, "DD-r²SCAN": 5.2, "r²SCAN": 4.6}, "relaxation_volume_with_the_Fermi_level_at_the_conduction_band_Å3": {"HSE06": 20.3, "DD-r²SCAN": 19.5, "r²SCAN": 19.0}, "slopes_of_the_formation_energy": {"meV_per_%_of_biaxial_strain": {"(0 0 1)": {"HSE06": -86, "DD-r²SCAN": -84, "r²SCAN": -75}}, "meV_per_%_of_strain_under_uniaxial_stress": {"[1 0 0]": {"HSE06": 33, "DD-r²SCAN": 32, "r²SCAN": 34}}}}, {"charge": 1, "net_spin_μB": 0, "structure_in_HSE06": {"point_group_within_0.1_Å": "1", "in_words": "One Ca has 5 O at 2.14 to 2.35 Å, and lies 0.27 Å from a site of Ga, which in the perfect crystal has 6 neighbours at a mean 2.00 Å. One Ga lies between the sites, with 3 O at 1.81 to 1.82 Å. A site of Ga, which in the perfect crystal has 4 neighbours at a mean 1.84 Å, is empty, with 3 O at 1.79 to 1.95 Å from its middle. A site of O, which in the perfect crystal has 3 neighbours at a mean 1.91 Å, is empty, with 1 Ca at 1.75 Å and 1 Ga at 2.31 Å from its middle. The host's other largest moves are Ga by 0.38 Å and O by 0.32 Å.", "nearest_atoms_Å": ["Ga -0.47 -0.32 -1.88", "Ca 0.08 1.08 1.82", "O -1.05 -1.84 -1.08", "O 1.31 -0.37 -2.27", "O -1.03 1.15 -0.99", "O -2.06 1.14 1.70", "O 0.55 2.91 0.77", "O 2.12 1.09 2.80", "Ga -0.03 -2.13 2.36", "O -0.08 -0.55 3.48", "O -0.07 2.75 3.47"]}, "Bader_charges_and_volumes_in_HSE06": "Ca +1.60 e and 12.3 Å³; Ga +1.97 e and 8.1 Å³", "elastic_dipole_eV": {"HSE06": [10.8, 9.2, 13.3, -3.3, -0.8, -1.6], "DD-r²SCAN": [10.4, 9.4, 13.2, -3.7, -0.9, -1.8], "r²SCAN": [9.4, 8.3, 11.8, -3.5, -1.3, -1.7]}, "relaxation_volume_Å3": {"HSE06": 9.8, "DD-r²SCAN": 8.8, "r²SCAN": 8.6}, "relaxation_volume_with_the_Fermi_level_at_the_conduction_band_Å3": {"HSE06": 17.2, "DD-r²SCAN": 16.0, "r²SCAN": 15.8}, "slopes_of_the_formation_energy": {"meV_per_%_of_biaxial_strain": {"(0 0 1)": {"HSE06": -119, "DD-r²SCAN": -114, "r²SCAN": -101}}, "meV_per_%_of_strain_under_uniaxial_stress": {"[1 0 0]": {"HSE06": -36, "DD-r²SCAN": -31, "r²SCAN": -26}}}}, {"charge": -1, "net_spin_μB": 0, "structure_in_HSE06": {"point_group_within_0.1_Å": "m", "in_words": "One Ca has 5 O at 2.19 to 2.29 Å and 4 Ga at 3.06 to 3.15 Å, and lies on a site of Ga, which in the perfect crystal has 6 neighbours at a mean 2.00 Å. A site of O, which in the perfect crystal has 3 neighbours at a mean 1.87 Å, is empty, with 2 Ga at 1.65 Å and 1 Ca at 1.84 Å from its middle.", "nearest_atoms_Å": ["Ca 0.91 0.00 0.14", "Ga -1.91 1.28 -0.44", "Ga -1.91 -1.28 -0.43", "O 1.47 1.73 -1.07", "O 1.47 -1.74 -1.07", "O 3.02 0.00 0.97", "O 0.87 -1.69 1.68", "O 0.87 1.69 1.68", "Ga 0.99 -3.06 0.19", "Ga 1.00 3.06 0.19"]}, "Bader_charges_and_volumes_in_HSE06": "Ca +1.55 e and 11.0 Å³", "elastic_dipole_eV": {"HSE06": [9.0, 3.6, 9.3, 0.0, 0.1, 0.0], "DD-r²SCAN": [9.2, 3.7, 10.0, 0.0, -0.2, 0.0], "r²SCAN": [8.7, 3.4, 8.8, 0.0, -0.1, 0.0]}, "relaxation_volume_Å3": {"HSE06": 6.7, "DD-r²SCAN": 6.3, "r²SCAN": 6.4}, "relaxation_volume_with_the_Fermi_level_at_the_conduction_band_Å3": {"HSE06": -0.7, "DD-r²SCAN": -0.8, "r²SCAN": -0.8}, "slopes_of_the_formation_energy": {"meV_per_%_of_biaxial_strain": {"(0 0 1)": {"HSE06": -70, "DD-r²SCAN": -66, "r²SCAN": -66}}, "meV_per_%_of_strain_under_uniaxial_stress": {"[1 0 0]": {"HSE06": -50, "DD-r²SCAN": -48, "r²SCAN": -48}}}}], "levels": [{"transition": "(+2/+1)", "notes": ["These charges' lowest forms are different centres, on unlike sites, along unlike axes or with their parts exchanged. So this level and its shifts hold only if the defect can move from one to the other.", "In r²SCAN it lies outside the gap."], "above_the_valence_band_eV": {"HSE06": 0.36, "DD-r²SCAN": 1.17, "r²SCAN": -0.27}, "growth_of_its_distance_from_the_valence_band_meV_per_GPa": {"HSE06": 27, "DD-r²SCAN": 23, "r²SCAN": 25}, "growth_of_its_distance_from_the_conduction_band_meV_per_GPa": {"HSE06": 19, "DD-r²SCAN": 22, "r²SCAN": 20}}, {"transition": "(+1/-1)", "notes": ["These charges' lowest forms are different centres, on unlike sites, along unlike axes or with their parts exchanged. So this level and its shifts hold only if the defect can move from one to the other."], "above_the_valence_band_eV": {"HSE06": 3.03, "DD-r²SCAN": 3.73, "r²SCAN": 2.11}, "growth_of_its_distance_from_the_valence_band_meV_per_GPa": {"HSE06": -10, "DD-r²SCAN": -8, "r²SCAN": -7}, "growth_of_its_distance_from_the_conduction_band_meV_per_GPa": {"HSE06": 56, "DD-r²SCAN": 52, "r²SCAN": 52}}], "agreement_of_the_methods": "Each of the defect's volumes and slopes has 3 methods. Of the 16 that aren't close to zero, they agree on every sign, and their range is a median 12% of the largest size. They agree on the order of the charges' volumes.", "series_in_HSE06": {"hydrostatic_pressure": {"volume_change_%": [-1.5, 0.0, 1.5], "pressure_GPa": [2.8, 0.0, -2.63], "band_gap_eV": [4.316, 4.19, 4.065], "charge_+2": {"change_in_formation_energy_meV": [86, 0, -99], "the_same_at_the_conduction_band_meV": [338, 0, -349], "mean_distance_from_Ca_to_its_3_nearest_O_Å": [2.198, 2.204, 2.209], "mean_distance_from_an_empty_site_of_O_to_its_neighbours_Å": [1.973, 1.992, 2.012]}, "charge_+1": {"change_in_formation_energy_meV": [152, 0, -174], "the_same_at_the_conduction_band_meV": [278, 0, -299], "mean_distance_from_Ca_to_its_5_nearest_O_Å": [2.25, 2.249, 2.25], "mean_distance_from_an_empty_site_of_O_to_its_neighbours_less_any_that_has_left_its_site_Å": [1.991, 2.029, 2.066]}, "charge_-1": {"change_in_formation_energy_meV": [109, 0, -118], "mean_distance_from_Ca_to_its_5_nearest_O_Å": [2.235, 2.243, 2.251], "mean_distance_from_an_empty_site_of_O_to_its_neighbours_Å": [1.699, 1.716, 1.734]}, "(+2/+1)_between_different_centres_above_the_valence_band_eV": [0.423, 0.358, 0.282], "(+1/-1)_between_different_centres_above_the_valence_band_eV": [3.009, 3.031, 3.059]}, "biaxial_strain_on_(0 0 1)": {"strain_%": [-2.0, -1.0, 0.0, 1.0, 2.0], "stress_GPa": [-7.17, -3.62, 0.0, 3.62, 7.17], "volume_change_per_unit_strain": 1.39, "band_gap_eV": [4.386, 4.293, 4.19, 4.038, 3.861], "rise_of_the_valence_top_beyond_its_mean_slope_meV": [-2, -1, 0, 41, 98], "charge_+2": {"change_in_formation_energy_meV": [108, 68, 0, -18, -41], "the_same_at_the_conduction_band_meV": [500, 273, 0, -323, -699], "mean_distance_from_Ca_to_its_3_nearest_O_Å": [2.192, 2.199, 2.204, 2.205, 2.2], "mean_distance_from_an_empty_site_of_O_to_its_neighbours_Å": [1.971, 1.981, 1.992, 2.005, 2.022]}, "charge_+1": {"change_in_formation_energy_meV": [165, 95, 0, -92, -206], "the_same_at_the_conduction_band_meV": [361, 197, 0, -244, -535], "mean_distance_from_Ca_to_its_5_nearest_O_Å": [2.241, 2.246, 2.249, 2.252, 2.258], "mean_distance_from_an_empty_site_of_O_to_its_neighbours_less_any_that_has_left_its_site_Å": [1.973, 1.999, 2.029, 2.061, 2.09]}, "charge_-1": {"change_in_formation_energy_meV": [96, 58, 0, -121, -282], "mean_distance_from_Ca_to_its_5_nearest_O_Å": [2.23, 2.236, 2.243, 2.251, 2.26], "mean_distance_from_an_empty_site_of_O_to_its_neighbours_Å": [1.674, 1.694, 1.716, 1.74, 1.764]}, "(+2/+1)_between_different_centres_above_the_valence_band_eV": [0.414, 0.384, 0.358, 0.283, 0.193], "(+1/-1)_between_different_centres_above_the_valence_band_eV": [2.996, 3.013, 3.031, 3.016, 2.993]}, "uniaxial_stress_along_[1 0 0]": {"strain_%": [-1.0, 0.0, 1.0], "stress_GPa": [-1.6, 0.0, 1.59], "volume_change_per_unit_strain": 0.39, "band_gap_eV": [4.221, 4.19, 4.157], "charge_+2": {"change_in_formation_energy_meV": [-40, 0, 36], "the_same_at_the_conduction_band_meV": [21, 0, -30], "mean_distance_from_Ca_to_its_3_nearest_O_Å": [2.202, 2.204, 2.204], "mean_distance_from_an_empty_site_of_O_to_its_neighbours_Å": [1.997, 1.992, 1.986]}, "charge_+1": {"change_in_formation_energy_meV": [20, 0, -38], "the_same_at_the_conduction_band_meV": [51, 0, -71], "mean_distance_from_Ca_to_its_5_nearest_O_Å": [2.25, 2.249, 2.25], "mean_distance_from_an_empty_site_of_O_to_its_neighbours_less_any_that_has_left_its_site_Å": [2.029, 2.029, 2.028]}, "charge_-1": {"change_in_formation_energy_meV": [49, 0, -54], "mean_distance_from_Ca_to_its_5_nearest_O_Å": [2.243, 2.243, 2.243], "mean_distance_from_an_empty_site_of_O_to_its_neighbours_Å": [1.708, 1.716, 1.725]}, "(+2/+1)_between_different_centres_above_the_valence_band_eV": [0.418, 0.358, 0.283], "(+1/-1)_between_different_centres_above_the_valence_band_eV": [3.045, 3.031, 3.023]}}, "run_times": ["HSE06 relaxation and search for lower states of the perfect supercell, in the DFT code (170 atoms): 29 s on one H200.", "HSE06 relaxation and search for lower states, in the DFT code, 3 runs (169 atoms): 29 to 37 s each on one H100.", "HSE06 relaxations and searches for lower states under strain of the perfect supercell, in the DFT code, 2 runs (170 atoms): 53 to 57 s each on one H200.", "HSE06 relaxations and searches for lower states under strain of the perfect supercell, in the DFT code (170 atoms): 91 s on one H100.", "HSE06 relaxations and searches for lower states under strain, in the DFT code, 3 runs (169 atoms): 186 to 237 s each on one H100.", "DD-r²SCAN relaxation and search for lower states of the perfect supercell, in the DFT code (170 atoms): 42 s on one H200.", "DD-r²SCAN relaxation and search for lower states, in the DFT code, 3 runs (169 atoms): 41 to 53 s each on one H100.", "r²SCAN relaxation and search for lower states of the perfect supercell, in the DFT code (170 atoms): 139 s on 8 vCPUs (AMD EPYC).", "r²SCAN relaxation and search for lower states, in the DFT code, 3 runs (169 atoms): 200 to 372 s each on 8 vCPUs (AMD EPYC 9755)."]}